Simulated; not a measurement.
{"material": "C2/c Nb₂O₅(111) on I4₁/a CaZnF₄(112)", "family": "junctions of semiconductors and insulators", "design": {"substrate": "CaZnF4", "film": "Nb2O5", "fit": 1}, "method": "One abrupt interface between two stoichiometric slabs in vacuum, at 0 K, with the film strained to the substrate. Indices are on the axes of each space group's standard setting. Each crystal was relaxed beforehand in r²SCAN+rVV10 in VASP. The learned potential PET-MAD ranked its faces and endings, and with D3 chose the arrangement, and but for magnetic metals and some other magnets set the film's thinning and inner displacements and each slab's far face, which DFT holds as they are. r²SCAN+rVV10 in our DFT code (PAW, 480 eV, dipole correction) relaxed up to 6 Å on each side of the interface, and the same atoms of each slab alone, for up to three pairs of endings. The values are those of the pair with the highest work of separation less the cost of its two cuts, which is the potential's less what the bare slabs gain in DFT. Band edges are those of the unstrained bulk crystals in HSE06, plus any spin–orbit shift from r²SCAN in VASP, lined up by the atoms' potentials in each slab's middle, and followed to the interface along any field there.", "check_against_measurements": {"summary": "The valence offsets were compared with published measurements on 103 pairs, whatever face was measured, and the conduction offsets on 40, many of them derived from measured gaps. They were 0.91 and 0.93 eV off (root mean square). Half of the valence offsets were within 0.38 eV, but 19 missed by over 1 eV, and the worst by 3.9 eV. Sorted afterwards, those with a face that is said to be made neutral by a partly filled plane, or with a warning of a field, did no better than predicting no change, and those with a gap of over 6 eV were about 1.2 eV off. The work and the dipole are unchecked. About a fifth of the library was added after this comparison: most of its magnets, ordered alloys and semimetals, every crystal of over 24 atoms, and those with Pr, Nd or a noble gas.", "properties": {"valence offset": {"bar": "missed, with a mean error in a change of 0.92 eV, against a bar of 0.35 and 1.76 for predicting no change", "least_change_taken_as_resolved": "0.95 eV"}, "conduction offset": {"bar": "missed, with a mean error in a change of 0.70 eV, against a bar of 0.35 and 1.42 for predicting no change", "least_change_taken_as_resolved": "0.95 eV"}}}, "known_limit": "Our DFT code often warns that a k-mesh, which is shifted off Γ, lacks the crystal's symmetry. For 107 bulk crystals with that warning, the HSE06 gaps were within 0.1 eV of VASP's. Its effect on the slabs is untested.", "warnings": ["Nothing tests how far the two crystals would react in time, or whether this interface could be grown. Other faces, endings or oxygen contents can give very different values."], "caution": "Some of these results are doubtful; see the notes after them.", "substrate": {"formula": "CaZnF4", "space_group": "I4_1/a", "lattice_lengths_A": [5.239, 5.239, 10.921], "face": "(112)", "cells_in_the_ending": 1, "outer_planes_before_relaxing": "F, F₂ at 0.4 Å, F at 0.8 Å, Ca₂Zn₂ at 1.2 Å", "on_the_relaxed_bare_face": "each element's outermost atom lies at a depth of 0.0 Å for F, 1.1 Å for Ca and 1.2 Å for Zn", "hse06_gap_eV": 7.82, "r2scan_rvv10_gap_without_spin_orbit_coupling_eV": 6.02, "spin_orbit_coupling_included": true, "bare_ionisation_energy_eV": 10.43, "bare_electron_affinity_eV": 2.61}, "film": {"formula": "Nb2O5", "space_group": "C2/c", "lattice_lengths_A": [12.77, 4.868, 5.545], "face": "(111)", "cells_in_the_ending": 1, "outer_planes_before_relaxing": "O₂, O₂ at 0.7 Å, Nb₂ at 0.9 Å, O₂ at 1.3 Å", "on_the_relaxed_bare_face": "each element's outermost atom lies at a depth of 0.0 Å for O and 1.0 Å for Nb", "note": "The lattice lengths are the unstrained crystal's, and the bare levels the strained film's.", "hse06_gap_eV": 4.11, "r2scan_rvv10_gap_without_spin_orbit_coupling_eV": 3.09, "spin_orbit_coupling_included": true, "bare_ionisation_energy_eV": 8.48, "bare_electron_affinity_eV": 4.38}, "fit": "1 cell of Nb₂O₅(111) on 1 of CaZnF₄(112), with [1-10] along [11-1], in 48.9 Å² and 156 atoms; the film is strained by +1.8% and −4.6% in the plane and +1.1% along its normal", "values": {"valence_offset_eV": 2.17, "conduction_offset_eV": -1.55, "work_of_separation_J_per_m2": 1.24, "shortest_distance_across_A": 2.05, "interface_dipole_eV": 0.22, "alignment": "straddling (type I), with the lower conduction edge in Nb₂O₅ and the higher valence edge in Nb₂O₅"}, "standard_errors": {}, "definitions": {"valence_offset_eV": "The film's valence edge less the substrate's.", "conduction_offset_eV": "The film's conduction edge less the substrate's.", "work_of_separation_J_per_m2": "The energy to part the interface into two relaxed slabs, with the film still strained.", "shortest_distance_across_A": "The shortest distance between an atom of the substrate and one of the film.", "interface_dipole_eV": "How far joining raises the film's levels against the substrate's, from where a common vacuum level puts them."}, "search": ["the learned potential PET-MAD, with D3's dispersion, relaxed 32 placings, and has a work of separation of 1.20 J/m² for this one", "CaZnF₄ ends, before relaxing and in one cell of its face, in F, F₂ at 0.4 Å, F at 0.8 Å, Ca₂Zn₂ at 1.2 Å", "Nb₂O₅ ends, before relaxing and in one cell of its face, in O₂, O₂ at 0.7 Å, Nb₂ at 0.9 Å, O₂ at 1.3 Å"], "other_endings": [], "bonding": "shortest distance across 2.05 Å (O–Zn, the film's atom first); contacts within 1.17 times their covalent radii and 0.7 Å of both atoms' shortest: O–Zn 4.1 per nm² at 2.05–2.10 Å, Nb–F 6.1 per nm² at 2.07–2.14 Å, O–Ca 6.1 per nm² at 2.54–2.72 Å", "structure": {"cell_A": [[6.599, 0.0, 0.0], [0.0, 7.41, 0.0], [0.0, 0.0, 51.2]], "symbols": "F F F F Ca Ca Zn Zn F F F F F F F F Ca Ca Zn Zn F F F F F F F F Ca Ca Zn Zn F F F F F F F F Ca Ca Zn Zn F F F F F F F F Ca Ca Zn Zn F F F F F F F F Ca Ca Zn Zn F F F F O O O O Nb Nb O O Nb Nb O O O O O O O O Nb Nb O O Nb Nb O O O O O O O O Nb Nb O O Nb Nb O O O O O O O O Nb Nb O O Nb Nb O O O O O O O O Nb Nb O O Nb Nb O O O O O O O O Nb Nb O O Nb Nb O O O O", "substrate_atoms": 72, "positions_from_the_learned_potential_A": [[4.36, 2.46, 6.56], [0.54, 7.21, 7.33], [4.39, 5.48, 7.01], [0.6, 4.02, 7.32], [6.09, 1.92, 7.73], [3.01, 3.8, 7.67], [6.12, 5.58, 7.74], [2.54, 0.09, 8.22], [1.88, 1.85, 8.03], [4.43, 0.43, 8.57], [2.3, 5.7, 8.72], [4.92, 3.53, 8.98], [6.23, 5.89, 9.68], [2.41, 3.48, 10.17], [6.48, 1.53, 9.99], [2.49, 0.29, 10.43], [1.56, 5.53, 10.88], [4.9, 0.02, 10.81], [1.51, 1.95, 10.87], [4.79, 3.73, 10.88], [3.91, 5.4, 11.24], [0.01, 3.92, 11.62], [4.28, 2.05, 11.68], [0.27, 7.13, 12.03], [1.67, 2.13, 12.78], [4.33, 7.19, 13.14], [1.92, 5.28, 13.15], [4.64, 3.93, 13.6], [3.66, 1.85, 13.93], [0.36, 3.7, 13.93], [3.66, 5.56, 13.93], [0.36, -0.0, 13.93], [5.97, 1.63, 14.26], [2.1, 0.28, 14.72], [6.29, 5.78, 14.73], [2.35, 3.43, 15.09], [3.75, 5.84, 15.84], [6.41, 3.48, 16.21], [4.0, 1.57, 16.21], [0.12, 0.22, 16.67], [5.74, 5.56, 17.0], [2.44, -0.0, 17.0], [5.74, 1.85, 17.0], [2.44, 3.7, 17.0], [1.46, 5.33, 17.33], [4.18, 3.98, 17.79], [1.77, 2.08, 17.79], [4.43, 7.13, 18.16], [5.83, 2.13, 18.91], [1.78, 7.24, 19.24], [6.06, 5.32, 19.32], [2.19, 3.92, 19.64], [1.23, 1.87, 20.1], [4.45, 3.74, 20.05], [1.28, 5.56, 19.93], [4.65, 0.12, 20.05], [3.53, 1.68, 20.25], [6.28, 0.36, 21.05], [3.81, 5.93, 20.8], [6.36, 3.3, 21.19], [1.36, 5.32, 21.86], [4.18, 3.73, 22.44], [1.57, 1.87, 22.38], [4.07, 0.68, 22.77], [3.29, 5.91, 23.07], [6.27, 0.9, 23.38], [3.13, 2.23, 23.54], [6.36, 4.49, 22.69], [5.51, 6.04, 23.32], [2.57, 4.1, 24.34], [0.13, 3.43, 24.25], [1.39, 6.87, 23.86], [5.64, 0.43, 44.64], [3.44, 6.55, 44.14], [3.79, 2.48, 43.9], [0.97, 2.25, 43.75], [5.64, 2.0, 43.68], [5.43, 6.05, 43.66], [5.72, 4.36, 44.19], [2.2, 4.52, 42.87], [2.39, 2.73, 42.65], [2.45, 6.43, 42.6], [0.6, 6.57, 42.96], [4.51, 5.83, 42.06], [5.49, 1.4, 42.0], [2.9, 0.79, 41.78], [3.84, 3.27, 41.08], [1.25, 2.7, 40.94], [2.43, 5.67, 40.55], [6.26, 4.95, 40.21], [4.36, 4.88, 40.2], [4.26, 1.27, 40.22], [4.56, 6.98, 39.77], [0.72, 0.25, 39.67], [0.98, 5.94, 39.25], [0.93, 2.28, 39.22], [5.63, 2.22, 39.26], [2.86, 1.57, 38.91], [4.0, 4.47, 38.49], [1.44, 3.94, 38.34], [2.33, 6.41, 37.73], [6.38, 5.87, 37.59], [0.91, 1.37, 37.17], [4.71, 0.71, 36.88], [2.81, 0.65, 36.86], [2.8, 4.4, 36.83], [3.05, 2.68, 36.42], [5.81, 3.39, 36.32], [6.05, 1.67, 35.91], [6.04, 5.42, 35.88], [4.14, 5.37, 35.86], [1.35, 4.71, 35.57], [2.48, 0.21, 35.14], [6.52, 7.08, 35.0], [0.82, 2.14, 34.39], [4.86, 1.6, 34.25], [5.99, 4.51, 33.82], [3.2, 3.85, 33.54], [1.3, 3.79, 33.52], [1.28, 0.13, 33.49], [1.53, 5.83, 33.08], [4.29, 6.53, 32.98], [4.53, 4.82, 32.57], [4.52, 1.16, 32.53], [2.63, 1.1, 32.52], [6.43, 0.44, 32.23], [0.97, 3.35, 31.8], [5.01, 2.81, 31.66], [5.9, 5.28, 31.05], [3.35, 4.75, 30.91], [4.48, 0.24, 30.48], [1.68, 6.98, 30.2], [6.38, 6.93, 30.16], [6.36, 3.28, 30.12], [0.01, 1.55, 29.74], [2.77, 2.27, 29.63], [3.02, 0.55, 29.24], [3.02, 4.32, 29.2], [1.11, 4.25, 29.17], [4.89, 3.59, 28.89], [6.04, 6.48, 28.44], [3.48, 5.95, 28.3], [4.34, 1.01, 27.66], [1.77, 0.48, 27.64], [2.89, 3.37, 27.12], [0.06, 2.72, 26.93], [4.76, 2.66, 26.73], [4.87, 6.42, 26.75], [5.02, 4.68, 26.32], [1.18, 5.35, 26.2], [1.4, 3.57, 25.96], [1.57, 7.38, 25.92], [6.19, 7.4, 25.76], [3.4, 6.78, 25.57], [4.55, 2.18, 25.02], [1.81, 1.69, 25.1]], "relaxed_positions_A": [[4.36, 2.46, 6.56], [0.54, 7.21, 7.33], [4.39, 5.48, 7.01], [0.6, 4.02, 7.32], [6.09, 1.92, 7.73], [3.01, 3.8, 7.67], [6.12, 5.58, 7.74], [2.54, 0.09, 8.22], [1.88, 1.85, 8.03], [4.43, 0.43, 8.57], [2.3, 5.7, 8.72], [4.92, 3.53, 8.98], [6.23, 5.89, 9.68], [2.41, 3.48, 10.17], [6.48, 1.53, 9.99], [2.49, 0.29, 10.43], [1.56, 5.53, 10.88], [4.9, 0.02, 10.81], [1.51, 1.95, 10.87], [4.79, 3.73, 10.88], [3.91, 5.4, 11.24], [0.01, 3.92, 11.62], [4.28, 2.05, 11.68], [0.27, 7.13, 12.03], [1.67, 2.13, 12.78], [4.33, 7.19, 13.14], [1.92, 5.28, 13.15], [4.64, 3.93, 13.6], [3.66, 1.85, 13.93], [0.36, 3.7, 13.93], [3.66, 5.56, 13.93], [0.36, 0.0, 13.93], [5.97, 1.63, 14.26], [2.1, 0.28, 14.72], [6.29, 5.78, 14.73], [2.35, 3.43, 15.09], [3.75, 5.84, 15.84], [6.41, 3.48, 16.21], [4.0, 1.57, 16.21], [0.12, 0.22, 16.67], [5.74, 5.56, 17.0], [2.44, 0.0, 17.0], [5.74, 1.85, 17.0], [2.44, 3.7, 17.0], [1.46, 5.33, 17.33], [4.18, 3.98, 17.79], [1.77, 2.08, 17.79], [4.43, 7.13, 18.16], [5.83, 2.13, 18.91], [1.77, 7.24, 19.23], [6.06, 5.32, 19.32], [2.19, 3.92, 19.63], [1.23, 1.87, 20.1], [4.45, 3.74, 20.05], [1.28, 5.57, 19.94], [4.64, 0.12, 20.05], [3.53, 1.68, 20.24], [6.28, 0.35, 21.04], [3.79, 5.93, 20.79], [6.35, 3.29, 21.18], [1.35, 5.31, 21.86], [4.18, 3.73, 22.43], [1.58, 1.89, 22.37], [4.07, 0.68, 22.76], [3.28, 5.91, 23.07], [6.27, 0.89, 23.36], [3.13, 2.23, 23.54], [6.35, 4.47, 22.69], [5.51, 6.04, 23.3], [2.58, 4.11, 24.34], [0.13, 3.45, 24.25], [1.4, 6.89, 23.84], [5.63, 0.42, 44.63], [3.43, 6.54, 44.13], [3.78, 2.47, 43.89], [0.97, 2.24, 43.74], [5.63, 1.99, 43.67], [5.42, 6.04, 43.65], [5.71, 4.35, 44.18], [2.2, 4.51, 42.86], [2.38, 2.72, 42.64], [2.44, 6.42, 42.59], [0.59, 6.56, 42.95], [4.5, 5.82, 42.05], [5.48, 1.38, 41.99], [2.9, 0.78, 41.77], [3.84, 3.26, 41.07], [1.25, 2.69, 40.93], [2.42, 5.66, 40.53], [6.25, 4.94, 40.2], [4.35, 4.87, 40.19], [4.25, 1.26, 40.21], [4.55, 6.97, 39.76], [0.71, 0.23, 39.66], [0.97, 5.93, 39.24], [0.92, 2.27, 39.21], [5.63, 2.2, 39.25], [2.85, 1.56, 38.9], [3.99, 4.46, 38.47], [1.43, 3.93, 38.33], [2.32, 6.39, 37.72], [6.37, 5.86, 37.58], [0.9, 1.35, 37.16], [4.71, 0.69, 36.87], [2.8, 0.64, 36.85], [2.79, 4.39, 36.82], [3.04, 2.67, 36.41], [5.8, 3.38, 36.31], [6.04, 1.66, 35.9], [6.03, 5.41, 35.87], [4.13, 5.36, 35.85], [1.34, 4.7, 35.56], [2.47, 0.19, 35.13], [6.52, 7.07, 34.99], [0.81, 2.13, 34.38], [4.85, 1.59, 34.24], [5.98, 4.5, 33.81], [3.19, 3.84, 33.53], [1.29, 3.78, 33.51], [1.28, 0.12, 33.48], [1.53, 5.82, 33.07], [4.28, 6.52, 32.97], [4.52, 4.8, 32.56], [4.52, 1.14, 32.52], [2.62, 1.09, 32.51], [6.42, 0.43, 32.22], [0.96, 3.34, 31.79], [5.0, 2.8, 31.65], [5.89, 5.27, 31.04], [3.34, 4.74, 30.9], [4.47, 0.23, 30.47], [1.68, 6.96, 30.2], [6.38, 6.92, 30.16], [6.35, 3.27, 30.12], [0.01, 1.54, 29.74], [2.76, 2.26, 29.61], [3.01, 0.54, 29.23], [3.01, 4.31, 29.19], [1.1, 4.25, 29.15], [4.88, 3.58, 28.88], [6.04, 6.48, 28.43], [3.48, 5.95, 28.29], [4.34, 1.0, 27.66], [1.76, 0.47, 27.63], [2.89, 3.37, 27.12], [0.07, 2.72, 26.93], [4.76, 2.65, 26.73], [4.88, 6.43, 26.75], [5.03, 4.68, 26.33], [1.18, 5.36, 26.17], [1.4, 3.57, 25.95], [1.58, 7.38, 25.91], [6.19, 7.4, 25.74], [3.41, 6.78, 25.56], [4.55, 2.2, 25.02], [1.82, 1.7, 25.09]], "largest_force_eV_per_A": 0.009}, "notes_on_the_results": {"warnings": ["The joined cell has rearranged, moving an atom of F in CaZnF₄ by 1.6 Å, and another search could end elsewhere.", "Alone, the slab of Nb₂O₅ has rearranged, moving an atom of O by 1.2 Å. Its bare levels are that slab's, and the work is measured against it."]}, "run_times": ["structure search with the learned potential PET-MAD and D3 (156 atoms): 533 s on 16 vCPUs (AMD EPYC).", "r²SCAN+rVV10 potentials and edges of a bulk crystal in our DFT code, 2 runs (12 to 14 atoms): 8 to 9 s each on 16 vCPUs (AMD EPYC, Intel Xeon).", "HSE06 band edges of a bulk crystal in our DFT code, 2 runs (12 to 14 atoms): 11 to 19 s each on 16 vCPUs (AMD EPYC, Intel Xeon).", "r²SCAN+rVV10 relaxation of a slab in our DFT code, 3 runs (72 to 156 atoms): 64 to 399 s each on 16 vCPUs (AMD EPYC, Intel Xeon).", "r²SCAN+rVV10 single point of a slab in our DFT code, 3 runs (72 to 156 atoms): 60 to 223 s each on 16 vCPUs (AMD EPYC, Intel Xeon)."]}